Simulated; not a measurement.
{"formula": "NiPo2", "space_group": "P-3m1", "property": "Bader charges", "method": {"name": "r²SCAN+rVV10, with Bader's analysis of the density", "program": "our DFT code", "known_error": "In our tests on over 100 crystals, our DFT code's and VASP's mean charges of an element differed by 0.01 e in the median, and by about 0.3 e at most, in perchlorates, where our DFT code's match a calculation with all the electrons."}, "notes": ["A Bader charge is not an oxidation state: in a salt it's usually smaller, and in an alloy it also counts how the atoms share the space.", "Our own script averages the atoms' charges, and gives any maximum of the density on a bond between two like atoms of a non-metal or metalloid to those atoms.", "Electrons between the atoms, as in an electride, count as an atom's unless the density has a maximum there.", "The values leave out spin–orbit coupling.", "The remaining notes are on the crystal's structure and ground state.", "Nearly all the compounds of Po from which the hull is built are copies of like elements' compounds, so a missing competing phase is likelier than usual."], "structure": {"cell": {"a": 3.962, "c": 5.57}, "sites": [["Ni", "1a", 0, 0, 0], ["Po", "2d", "1/3", "2/3", 0.2455]], "relaxed_in": "r²SCAN+rVV10", "starting_structure": "a guess, made by putting other elements into another crystal's structure, with its cell estimated from like compounds, by learned potentials and a fit to DFT's volumes"}, "values": {"mean_charges_e": {"Ni": -0.06, "Po": 0.03}, "mean_basin_volumes_Å3": {"Ni": 13.8, "Po": 30.9}}, "ground_state": {"method": "r²SCAN+rVV10", "program": "our DFT code", "energy_above_hull_meV_per_atom": 0, "magnetic_order": "none"}, "run_times": {"this_property": ["Our DFT code, r²SCAN+rVV10 single point with Bader charges (3 atoms, 3,468 k-points): 19 s on 4 vCPUs (AMD EPYC)."]}}